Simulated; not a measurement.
{"material": "Pnma YF₃(101) on P2₁/c GeS₂(001)", "family": "junctions of semiconductors and insulators", "design": {"substrate": "GeS2", "film": "YF3", "fit": 1}, "method": "One abrupt interface between two stoichiometric slabs in vacuum, at 0 K, with the film strained to the substrate. Indices are on the axes of each space group's standard setting. Each crystal was relaxed beforehand in r²SCAN+rVV10 in VASP. The learned potential PET-MAD ranked its faces and endings, and with D3 chose the arrangement, and but for magnetic metals and some other magnets set the film's thinning and inner displacements and each slab's far face, which DFT holds as they are. r²SCAN+rVV10 in our DFT code (PAW, 480 eV, dipole correction) relaxed up to 6 Å on each side of the interface, and the same atoms of each slab alone, for up to three pairs of endings. The values are those of the pair with the highest work of separation less the cost of its two cuts, which is the potential's less what the bare slabs gain in DFT. Band edges are those of the unstrained bulk crystals in HSE06, plus any spin–orbit shift from r²SCAN in VASP, lined up by the atoms' potentials in each slab's middle, and followed to the interface along any field there.", "check_against_measurements": {"summary": "The valence offsets were compared with published measurements on 103 pairs, whatever face was measured, and the conduction offsets on 40, many of them derived from measured gaps. They were 0.91 and 0.93 eV off (root mean square). Half of the valence offsets were within 0.38 eV, but 19 missed by over 1 eV, and the worst by 3.9 eV. Sorted afterwards, those with a face that is said to be made neutral by a partly filled plane, or with a warning of a field, did no better than predicting no change, and those with a gap of over 6 eV were about 1.2 eV off. The work and the dipole are unchecked. About a fifth of the library was added after this comparison: most of its magnets, ordered alloys and semimetals, every crystal of over 24 atoms, and those with Pr, Nd or a noble gas.", "properties": {"valence offset": {"bar": "missed, with a mean error in a change of 0.92 eV, against a bar of 0.35 and 1.76 for predicting no change", "least_change_taken_as_resolved": "0.95 eV"}, "conduction offset": {"bar": "missed, with a mean error in a change of 0.70 eV, against a bar of 0.35 and 1.42 for predicting no change", "least_change_taken_as_resolved": "0.95 eV"}}}, "warnings": ["Only those faces of GeS₂ that have small cells were tried, so it may have one of lower energy.", "Nothing tests how far the two crystals would react in time, or whether this interface could be grown. Other faces, endings or oxygen contents can give very different values."], "caution": "Some of these results are doubtful; see the notes after them.", "substrate": {"formula": "GeS2", "space_group": "P2_1/c", "lattice_lengths_A": [6.717, 16.117, 11.461], "face": "(001)", "cells_in_the_ending": 1, "outer_planes_before_relaxing": "S₅, S at 0.5 Å, Ge₄S₂ at 1.3 Å, Ge₄S₂ at 2.2 Å", "on_the_relaxed_bare_face": "each element's outermost atom lies at a depth of 0.0 Å for S and 1.3 Å for Ge", "hse06_gap_eV": 3.46, "r2scan_rvv10_gap_without_spin_orbit_coupling_eV": 2.72, "spin_orbit_coupling_included": true, "bare_ionisation_energy_eV": 7.12, "bare_electron_affinity_eV": 3.67}, "film": {"formula": "YF3", "space_group": "Pnma", "lattice_lengths_A": [6.37, 6.835, 4.34], "face": "(101)", "cells_in_the_ending": 1, "outer_planes_before_relaxing": "F, F at 0.6 Å, F₂ at 1.0 Å, Y at 1.3 Å (the cut goes through a plane of F₂, and leaves it partly filled, with F)", "on_the_relaxed_bare_face": "each element's outermost atom lies at a depth of 0.0 Å for F and 1.2 Å for Y", "note": "The lattice lengths are the unstrained crystal's, and the bare levels the strained film's.", "hse06_gap_eV": 10.31, "r2scan_rvv10_gap_without_spin_orbit_coupling_eV": 8.72, "spin_orbit_coupling_included": true, "bare_ionisation_energy_eV": 10.86, "bare_electron_affinity_eV": 0.55}, "fit": "2 cells of YF₃(101) on 1 of GeS₂(001), with [010] along [100], in 108.3 Å² and 288 atoms; the film is strained by +4.6% and −1.7% in the plane and −1.0% along its normal", "values": {"valence_offset_eV": -3.57, "conduction_offset_eV": 3.28, "work_of_separation_J_per_m2": 0.25, "shortest_distance_across_A": 2.72, "interface_dipole_eV": 0.16, "alignment": "straddling (type I), with the lower conduction edge in GeS₂ and the higher valence edge in GeS₂"}, "standard_errors": {}, "definitions": {"valence_offset_eV": "The film's valence edge less the substrate's.", "conduction_offset_eV": "The film's conduction edge less the substrate's.", "work_of_separation_J_per_m2": "The energy to part the interface into two relaxed slabs, with the film still strained.", "shortest_distance_across_A": "The shortest distance between an atom of the substrate and one of the film.", "interface_dipole_eV": "How far joining raises the film's levels against the substrate's, from where a common vacuum level puts them."}, "search": ["the learned potential PET-MAD, with D3's dispersion, relaxed 32 placings, and has a work of separation of 0.25 J/m² for this one", "GeS₂ ends, before relaxing and in one cell of its face, in S₅, S at 0.5 Å, Ge₄S₂ at 1.3 Å, Ge₄S₂ at 2.2 Å", "YF₃ ends, before relaxing and in one cell of its face, in F, F at 0.6 Å, F₂ at 1.0 Å, Y at 1.3 Å (the cut goes through a plane of F₂, and leaves it partly filled, with F)"], "other_endings": [], "bonding": "shortest distance across 2.72 Å (F–S, the film's atom first); contacts within 1.17 times their covalent radii and 0.7 Å of both atoms' shortest: Y–S 2.8 per nm² at 3.16–3.43 Å", "structure": {"cell_A": [[6.717, 0.0, 0.0], [0.0, 16.117, 0.0], [0.0, 0.0, 57.6]], "symbols": "S S S S S S S Ge S Ge Ge Ge Ge Ge Ge S Ge S S S S S S S S S S S S S S Ge S Ge Ge Ge Ge Ge Ge S Ge S S S S S S S S S S S S S S Ge S Ge Ge Ge Ge Ge Ge S Ge S S S S S S S S S S S S S S Ge S Ge Ge Ge Ge Ge Ge S Ge S S S S S S S F F F F Y Y F F F F Y Y F F F F F F F F Y Y F F F F Y Y F F F F F F F F Y Y F F F F Y Y F F F F F F F F Y Y F F F F Y Y F F F F F F F F Y Y F F F F Y Y F F F F F F F F Y Y F F F F Y Y F F F F F F F F Y Y F F F F Y Y F F F F F F F F Y Y F F F F Y Y F F F F F F F F Y Y F F F F Y Y F F F F F F F F Y Y F F F F Y Y F F F F F F F F Y Y F F F F Y Y F F F F F F F F Y Y F F F F Y Y F F F F", "substrate_atoms": 96, "positions_from_the_learned_potential_A": [[4.19, 5.24, 6.84], [0.81, 5.28, 6.85], [2.17, 1.76, 7.0], [5.54, 8.61, 7.12], [1.5, 14.32, 7.2], [4.84, 12.15, 7.28], [4.79, 15.66, 8.12], [2.59, 16.02, 8.15], [1.43, 10.85, 8.19], [2.5, 5.55, 8.25], [5.95, 10.47, 8.26], [5.85, 4.9, 8.27], [1.46, 12.94, 8.93], [1.34, 2.41, 8.97], [4.8, 13.6, 8.95], [5.87, 2.81, 9.03], [4.72, 7.97, 9.11], [2.52, 7.59, 9.15], [2.47, 4.09, 9.91], [5.81, 6.24, 10.03], [1.76, 0.55, 10.12], [5.15, 9.83, 10.24], [6.5, 13.31, 10.34], [3.11, 13.29, 10.36], [4.13, 2.71, 12.64], [0.73, 2.72, 12.66], [2.06, 6.24, 12.73], [5.47, 15.53, 12.91], [1.42, 9.82, 12.93], [4.75, 11.99, 13.09], [4.7, 8.47, 13.82], [2.5, 8.1, 13.87], [1.36, 13.26, 13.97], [2.43, 2.44, 14.04], [5.88, 13.65, 14.05], [5.77, 3.1, 14.07], [1.38, 11.16, 14.69], [1.26, 5.59, 14.72], [4.72, 10.5, 14.72], [5.79, 5.2, 14.79], [4.64, 0.04, 14.89], [2.45, 0.41, 14.95], [2.4, 3.93, 15.68], [5.72, 1.76, 15.84], [1.68, 7.47, 15.85], [5.08, 14.3, 16.04], [6.42, 10.77, 16.11], [3.02, 10.77, 16.13], [4.04, 5.35, 18.37], [0.64, 5.34, 18.39], [1.98, 1.82, 18.46], [5.38, 8.65, 18.64], [1.33, 14.36, 18.66], [4.66, 12.19, 18.82], [4.61, 15.71, 19.55], [2.42, 16.08, 19.6], [1.27, 10.92, 19.7], [2.34, 5.62, 19.77], [5.8, 10.52, 19.78], [5.68, 4.96, 19.8], [1.29, 13.01, 20.42], [1.18, 2.46, 20.45], [4.63, 13.68, 20.45], [5.7, 2.86, 20.52], [4.56, 8.02, 20.62], [2.36, 7.65, 20.68], [2.31, 4.13, 21.41], [5.64, 6.3, 21.57], [1.59, 0.59, 21.58], [5.0, 9.88, 21.77], [6.33, 13.4, 21.84], [2.93, 13.41, 21.86], [4.01, 2.74, 24.31], [0.63, 2.72, 24.34], [1.89, 6.12, 24.3], [5.27, 15.56, 24.51], [1.34, 9.82, 24.24], [4.63, 12.0, 24.47], [4.58, 8.44, 25.18], [2.37, 8.09, 25.22], [1.22, 13.26, 25.35], [2.33, 2.39, 25.71], [5.74, 13.63, 25.52], [5.66, 3.07, 25.75], [1.26, 11.15, 26.02], [1.17, 5.62, 26.38], [4.62, 10.48, 26.05], [5.72, 5.13, 26.6], [4.5, 16.07, 26.55], [2.31, 0.36, 26.61], [2.38, 3.94, 27.32], [5.63, 1.66, 27.47], [1.56, 7.62, 27.24], [4.96, 14.14, 27.55], [6.32, 10.69, 27.45], [2.91, 10.76, 27.45], [4.82, 6.37, 50.76], [4.82, 10.23, 50.13], [0.13, 12.06, 49.95], [2.79, 12.06, 49.95], [4.82, 8.15, 49.48], [4.82, 4.45, 49.23], [0.25, 8.8, 49.21], [2.68, 8.8, 49.21], [6.2, 6.4, 48.68], [3.43, 6.4, 48.69], [1.46, 10.88, 48.65], [1.46, 7.19, 48.04], [6.08, 11.03, 47.81], [3.55, 11.03, 47.81], [1.46, 4.83, 47.41], [4.82, 8.46, 47.29], [1.46, 9.24, 46.89], [4.82, 4.98, 46.66], [0.21, 6.8, 46.22], [2.71, 6.8, 46.22], [4.82, 10.78, 45.96], [4.82, 7.05, 45.46], [0.22, 11.37, 45.42], [2.7, 11.37, 45.41], [6.07, 8.98, 45.09], [3.56, 8.98, 45.1], [1.46, 5.22, 45.05], [1.46, 9.62, 44.57], [6.08, 5.51, 44.27], [3.56, 5.52, 44.27], [1.46, 7.35, 43.84], [4.82, 11.09, 43.71], [1.46, 11.81, 43.25], [4.82, 7.49, 43.12], [0.2, 9.32, 42.7], [2.72, 9.33, 42.7], [4.82, 5.22, 42.39], [4.82, 9.62, 41.91], [0.2, 5.86, 41.87], [2.72, 5.86, 41.87], [6.07, 11.53, 41.54], [3.56, 11.53, 41.55], [1.46, 7.78, 41.49], [1.46, 12.17, 41.02], [6.08, 8.07, 40.72], [3.56, 8.07, 40.71], [1.46, 9.9, 40.29], [4.82, 5.58, 40.16], [1.46, 6.31, 39.7], [4.82, 10.05, 39.57], [0.2, 11.88, 39.14], [2.72, 11.88, 39.14], [4.82, 7.78, 38.84], [4.82, 12.17, 38.36], [0.2, 8.42, 38.32], [2.72, 8.42, 38.31], [6.07, 6.03, 37.99], [3.56, 6.03, 37.99], [1.46, 10.33, 37.94], [1.46, 6.67, 37.47], [6.08, 10.62, 37.16], [3.56, 10.63, 37.16], [1.46, 4.4, 36.74], [4.82, 8.14, 36.61], [1.46, 8.86, 36.14], [4.82, 4.54, 36.02], [0.2, 6.37, 35.59], [2.72, 6.38, 35.59], [4.82, 10.33, 35.29], [4.81, 6.67, 34.81], [0.2, 10.95, 34.71], [2.71, 10.95, 34.71], [6.06, 8.58, 34.46], [3.58, 8.58, 34.46], [1.45, 4.83, 34.38], [1.46, 9.14, 33.91], [6.05, 5.08, 33.65], [3.55, 5.1, 33.62], [1.46, 6.91, 33.21], [4.82, 10.73, 32.97], [1.47, 11.61, 32.51], [4.81, 7.07, 32.45], [0.18, 8.92, 32.08], [2.73, 8.94, 32.08], [4.81, 4.72, 31.81], [4.81, 9.12, 31.23], [0.07, 5.51, 31.21], [2.87, 5.52, 31.09], [6.05, 11.2, 30.68], [3.6, 11.19, 30.67], [1.44, 7.52, 30.62], [1.47, 11.89, 30.32], [6.12, 7.94, 29.91], [3.49, 7.97, 29.92], [1.43, 9.75, 29.86], [1.31, 5.7, 29.16], [4.82, 14.43, 50.76], [4.82, 2.17, 50.13], [0.13, 4.0, 49.95], [2.79, 4.0, 49.95], [4.82, 0.09, 49.48], [4.82, 12.51, 49.23], [0.25, 0.74, 49.21], [2.68, 0.74, 49.21], [6.2, 14.46, 48.68], [3.43, 14.46, 48.69], [1.46, 2.82, 48.65], [1.46, 15.25, 48.04], [6.08, 2.97, 47.81], [3.55, 2.97, 47.81], [1.46, 12.89, 47.41], [4.82, 0.4, 47.29], [1.46, 1.18, 46.89], [4.82, 13.04, 46.66], [0.21, 14.86, 46.22], [2.71, 14.86, 46.22], [4.82, 2.72, 45.96], [4.82, 15.11, 45.46], [0.22, 3.31, 45.42], [2.7, 3.31, 45.41], [6.07, 0.92, 45.09], [3.56, 0.92, 45.1], [1.46, 13.28, 45.05], [1.46, 1.56, 44.57], [6.08, 13.57, 44.27], [3.56, 13.58, 44.27], [1.46, 15.41, 43.84], [4.82, 3.03, 43.71], [1.46, 3.75, 43.25], [4.82, 15.55, 43.12], [0.2, 1.26, 42.7], [2.72, 1.27, 42.7], [4.82, 13.28, 42.39], [4.82, 1.56, 41.91], [0.2, 13.92, 41.87], [2.72, 13.92, 41.87], [6.07, 3.48, 41.54], [3.56, 3.48, 41.55], [1.46, 15.84, 41.49], [1.46, 4.11, 41.02], [6.08, 0.01, 40.72], [3.56, 0.01, 40.71], [1.46, 1.85, 40.29], [4.82, 13.64, 40.16], [1.46, 14.36, 39.7], [4.82, 1.99, 39.57], [0.2, 3.82, 39.14], [2.72, 3.82, 39.14], [4.82, 15.84, 38.84], [4.82, 4.12, 38.36], [0.2, 0.36, 38.32], [2.72, 0.36, 38.31], [6.07, 14.09, 37.99], [3.56, 14.09, 37.99], [1.46, 2.27, 37.94], [1.46, 14.73, 37.47], [6.08, 2.57, 37.16], [3.56, 2.57, 37.16], [1.46, 12.46, 36.74], [4.82, 0.08, 36.61], [1.46, 0.8, 36.14], [4.82, 12.6, 36.02], [0.2, 14.43, 35.59], [2.72, 14.43, 35.59], [4.82, 2.28, 35.29], [4.82, 14.73, 34.8], [0.21, 2.88, 34.71], [2.72, 2.88, 34.71], [6.06, 0.52, 34.44], [3.58, 0.52, 34.43], [1.46, 12.9, 34.38], [1.46, 1.07, 33.88], [6.07, 13.17, 33.62], [3.57, 13.17, 33.62], [1.46, 14.97, 33.25], [4.82, 2.66, 32.95], [1.47, 3.48, 32.52], [4.83, 15.14, 32.42], [0.19, 0.85, 32.03], [2.74, 0.82, 32.02], [4.83, 12.81, 31.79], [4.82, 1.05, 31.18], [0.08, 13.62, 31.12], [2.87, 13.62, 31.11], [6.04, 3.12, 30.62], [3.59, 3.1, 30.65], [1.47, 15.57, 30.51], [1.46, 3.78, 30.32], [6.14, 16.0, 29.86], [3.52, 16.03, 29.8], [1.45, 1.66, 29.75], [1.47, 13.74, 29.05]], "relaxed_positions_A": [[4.19, 5.24, 6.84], [0.81, 5.28, 6.85], [2.17, 1.76, 7.0], [5.54, 8.61, 7.12], [1.5, 14.32, 7.2], [4.84, 12.15, 7.28], [4.79, 15.66, 8.12], [2.59, 16.02, 8.15], [1.43, 10.85, 8.19], [2.5, 5.55, 8.25], [5.95, 10.47, 8.26], [5.85, 4.9, 8.27], [1.46, 12.94, 8.93], [1.34, 2.41, 8.97], [4.8, 13.6, 8.95], [5.87, 2.81, 9.03], [4.72, 7.97, 9.11], [2.52, 7.59, 9.15], [2.47, 4.09, 9.91], [5.81, 6.24, 10.03], [1.76, 0.55, 10.12], [5.15, 9.83, 10.24], [6.5, 13.31, 10.34], [3.11, 13.29, 10.36], [4.13, 2.71, 12.64], [0.73, 2.72, 12.66], [2.06, 6.24, 12.73], [5.47, 15.53, 12.91], [1.42, 9.82, 12.93], [4.75, 11.99, 13.09], [4.7, 8.47, 13.82], [2.5, 8.1, 13.87], [1.36, 13.26, 13.97], [2.43, 2.44, 14.04], [5.88, 13.65, 14.05], [5.77, 3.1, 14.07], [1.38, 11.16, 14.69], [1.26, 5.59, 14.72], [4.72, 10.5, 14.72], [5.79, 5.2, 14.79], [4.64, 0.04, 14.89], [2.45, 0.41, 14.95], [2.4, 3.93, 15.68], [5.72, 1.76, 15.84], [1.68, 7.47, 15.85], [5.08, 14.3, 16.04], [6.42, 10.77, 16.11], [3.02, 10.77, 16.13], [4.04, 5.35, 18.37], [0.64, 5.34, 18.39], [1.98, 1.82, 18.46], [5.38, 8.65, 18.64], [1.33, 14.36, 18.66], [4.66, 12.19, 18.82], [4.61, 15.71, 19.55], [2.42, 16.08, 19.6], [1.27, 10.92, 19.7], [2.34, 5.62, 19.77], [5.8, 10.52, 19.78], [5.68, 4.96, 19.8], [1.29, 13.01, 20.42], [1.18, 2.46, 20.45], [4.63, 13.68, 20.45], [5.7, 2.86, 20.52], [4.56, 8.02, 20.62], [2.36, 7.65, 20.68], [2.31, 4.13, 21.41], [5.64, 6.3, 21.57], [1.59, 0.59, 21.58], [5.0, 9.88, 21.77], [6.33, 13.4, 21.84], [2.93, 13.41, 21.86], [4.04, 2.73, 24.29], [0.65, 2.73, 24.33], [1.89, 6.11, 24.29], [5.29, 15.55, 24.51], [1.32, 9.8, 24.24], [4.62, 12.0, 24.46], [4.57, 8.44, 25.14], [2.36, 8.07, 25.22], [1.21, 13.24, 25.35], [2.35, 2.4, 25.7], [5.74, 13.63, 25.53], [5.68, 3.07, 25.75], [1.25, 11.13, 26.02], [1.19, 5.61, 26.38], [4.61, 10.47, 26.04], [5.74, 5.13, 26.59], [4.5, 16.07, 26.55], [2.31, 0.37, 26.59], [2.4, 3.94, 27.32], [5.63, 1.67, 27.47], [1.59, 7.61, 27.25], [4.95, 14.14, 27.55], [6.31, 10.68, 27.44], [2.9, 10.72, 27.45], [4.81, 6.37, 50.73], [4.82, 10.23, 50.11], [0.12, 12.06, 49.92], [2.79, 12.06, 49.92], [4.82, 8.15, 49.45], [4.82, 4.45, 49.2], [0.24, 8.8, 49.19], [2.67, 8.8, 49.18], [6.2, 6.4, 48.66], [3.43, 6.4, 48.66], [1.46, 10.88, 48.63], [1.46, 7.19, 48.01], [6.08, 11.03, 47.78], [3.55, 11.03, 47.78], [1.46, 4.83, 47.38], [4.82, 8.46, 47.26], [1.46, 9.24, 46.86], [4.82, 4.98, 46.63], [0.21, 6.8, 46.19], [2.71, 6.8, 46.19], [4.82, 10.78, 45.94], [4.82, 7.05, 45.44], [0.21, 11.37, 45.39], [2.7, 11.37, 45.39], [6.07, 8.98, 45.07], [3.56, 8.98, 45.07], [1.46, 5.22, 45.02], [1.46, 9.62, 44.54], [6.08, 5.52, 44.24], [3.55, 5.52, 44.24], [1.45, 7.35, 43.82], [4.82, 11.09, 43.69], [1.46, 11.81, 43.22], [4.82, 7.49, 43.1], [0.19, 9.32, 42.67], [2.72, 9.33, 42.67], [4.82, 5.23, 42.36], [4.82, 9.62, 41.89], [0.2, 5.86, 41.84], [2.71, 5.86, 41.84], [6.07, 11.53, 41.52], [3.56, 11.53, 41.52], [1.46, 7.78, 41.47], [1.46, 12.17, 40.99], [6.08, 8.07, 40.69], [3.55, 8.07, 40.69], [1.45, 9.9, 40.26], [4.82, 5.59, 40.14], [1.46, 6.31, 39.67], [4.82, 10.05, 39.55], [0.19, 11.88, 39.12], [2.72, 11.88, 39.12], [4.82, 7.78, 38.81], [4.82, 12.17, 38.34], [0.2, 8.42, 38.29], [2.71, 8.42, 38.29], [6.07, 6.03, 37.96], [3.56, 6.03, 37.97], [1.46, 10.33, 37.92], [1.46, 6.67, 37.44], [6.08, 10.62, 37.14], [3.55, 10.63, 37.14], [1.45, 4.4, 36.71], [4.82, 8.14, 36.58], [1.46, 8.86, 36.12], [4.82, 4.54, 35.99], [0.19, 6.37, 35.57], [2.72, 6.38, 35.57], [4.82, 10.33, 35.26], [4.81, 6.68, 34.79], [0.2, 10.96, 34.69], [2.71, 10.96, 34.69], [6.06, 8.58, 34.44], [3.57, 8.58, 34.44], [1.45, 4.83, 34.37], [1.46, 9.17, 33.9], [6.05, 5.08, 33.64], [3.55, 5.1, 33.6], [1.46, 6.92, 33.17], [4.81, 10.74, 32.96], [1.47, 11.6, 32.51], [4.81, 7.08, 32.45], [0.17, 8.95, 32.08], [2.73, 8.96, 32.08], [4.81, 4.71, 31.8], [4.81, 9.11, 31.22], [0.07, 5.5, 31.22], [2.86, 5.51, 31.08], [6.04, 11.2, 30.67], [3.6, 11.19, 30.66], [1.44, 7.51, 30.67], [1.47, 11.89, 30.33], [6.13, 7.93, 29.93], [3.47, 7.96, 29.93], [1.43, 9.75, 29.87], [1.29, 5.69, 29.17], [4.81, 14.43, 50.73], [4.82, 2.17, 50.11], [0.12, 4.0, 49.92], [2.79, 4.0, 49.92], [4.82, 0.1, 49.45], [4.82, 12.51, 49.2], [0.24, 0.74, 49.19], [2.67, 0.74, 49.18], [6.2, 14.46, 48.66], [3.43, 14.46, 48.66], [1.46, 2.82, 48.63], [1.46, 15.25, 48.01], [6.08, 2.97, 47.78], [3.55, 2.97, 47.78], [1.46, 12.89, 47.38], [4.82, 0.4, 47.26], [1.46, 1.18, 46.86], [4.82, 13.04, 46.63], [0.21, 14.86, 46.19], [2.71, 14.86, 46.19], [4.82, 2.72, 45.94], [4.82, 15.11, 45.44], [0.21, 3.31, 45.39], [2.7, 3.31, 45.39], [6.07, 0.92, 45.07], [3.56, 0.92, 45.07], [1.46, 13.28, 45.02], [1.46, 1.56, 44.54], [6.08, 13.57, 44.24], [3.55, 13.58, 44.24], [1.45, 15.41, 43.82], [4.82, 3.03, 43.69], [1.46, 3.75, 43.22], [4.82, 15.55, 43.1], [0.19, 1.26, 42.67], [2.72, 1.27, 42.67], [4.82, 13.28, 42.36], [4.82, 1.56, 41.89], [0.2, 13.92, 41.84], [2.71, 13.92, 41.84], [6.07, 3.48, 41.52], [3.56, 3.48, 41.52], [1.46, 15.84, 41.47], [1.46, 4.12, 40.99], [6.08, 0.01, 40.69], [3.55, 0.01, 40.69], [1.45, 1.85, 40.26], [4.82, 13.64, 40.14], [1.46, 14.36, 39.67], [4.82, 1.99, 39.55], [0.19, 3.82, 39.12], [2.72, 3.82, 39.12], [4.82, 15.84, 38.81], [4.82, 4.12, 38.34], [0.2, 0.36, 38.29], [2.71, 0.36, 38.29], [6.07, 14.09, 37.96], [3.56, 14.09, 37.97], [1.46, 2.27, 37.92], [1.46, 14.73, 37.44], [6.08, 2.57, 37.14], [3.55, 2.57, 37.14], [1.45, 12.46, 36.71], [4.82, 0.08, 36.58], [1.46, 0.8, 36.12], [4.82, 12.6, 35.99], [0.19, 14.43, 35.57], [2.72, 14.43, 35.57], [4.82, 2.28, 35.26], [4.82, 14.74, 34.79], [0.2, 2.89, 34.69], [2.72, 2.89, 34.69], [6.06, 0.52, 34.42], [3.58, 0.52, 34.42], [1.46, 12.91, 34.37], [1.46, 1.09, 33.87], [6.07, 13.17, 33.61], [3.57, 13.17, 33.61], [1.46, 14.98, 33.21], [4.82, 2.66, 32.94], [1.47, 3.47, 32.51], [4.82, 15.15, 32.42], [0.19, 0.86, 32.03], [2.74, 0.83, 32.02], [4.83, 12.8, 31.79], [4.82, 1.05, 31.18], [0.07, 13.62, 31.13], [2.87, 13.62, 31.11], [6.04, 3.11, 30.63], [3.59, 3.09, 30.65], [1.47, 15.56, 30.55], [1.45, 3.77, 30.33], [6.14, 15.99, 29.87], [3.51, 16.02, 29.81], [1.45, 1.66, 29.77], [1.47, 13.73, 29.07]], "largest_force_eV_per_A": 0.074}, "notes_on_the_results": {"warnings": ["YF₃'s bare levels, and so the dipole, are those of its partly filled plane, and may be far from a real surface's. So may the line-up, where the crystals hardly bond."]}, "run_times": ["structure search with the learned potential PET-MAD and D3 (288 atoms): 1,378 s on 16 vCPUs (AMD EPYC).", "r²SCAN+rVV10 potentials and edges of a bulk crystal in our DFT code, 2 runs (16 to 48 atoms): 5 to 17 s each on 16 vCPUs (AMD EPYC).", "HSE06 band edges of a bulk crystal in our DFT code (48 atoms): 70 s on 60 vCPUs (Intel Xeon).", "HSE06 band edges of a bulk crystal in our DFT code (16 atoms): 9 s on 16 vCPUs (Intel Xeon).", "r²SCAN+rVV10 relaxation of a slab in our DFT code (288 atoms): 626 s on 60 vCPUs (Intel Xeon).", "r²SCAN+rVV10 single point of a slab in our DFT code (288 atoms): 238 s on 60 vCPUs (Intel Xeon).", "r²SCAN+rVV10 relaxation of a slab in our DFT code, 2 runs (96 to 192 atoms): 110 to 453 s each on 16 vCPUs (Intel Xeon).", "r²SCAN+rVV10 single point of a slab in our DFT code, 2 runs (96 to 192 atoms): 105 to 161 s each on 16 vCPUs (AMD EPYC)."]}